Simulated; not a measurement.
{"property": "segregation of a dopant, solute or vacancy to a planar fault", "host": "Rh", "host_structure": "fcc", "fault": "top of the slip by 1/6[1 1 -2] on (1 1 1)", "guest": "Li on a site of Rh", "series": ["Guests on sites of Rh at the top of the slip by 1/6[1 1 -2] on (1 1 1) in fcc Rh"], "definition": "A segregation energy is that of the cell with the guest at a site, less that with it at the reference, 9.9 Å from the fault's middle. A negative one means that the fault binds the guest. The crystal has slipped by 0.56 of the vector, where its energy is highest, so a negative one lowers the barrier to slip.", "method": "r²SCAN, with plane waves and PAW, in a fixed periodic cell of 120 sites, in which the faults lie 22 Å apart and the guest 9.3 Å from its images. The learned potential PET-MAD, which knows no charge, relaxed 15 starts, with the guest or its neighbours pushed off each site. r²SCAN relaxed every atom, from each ideal site, keeping each start's symmetry, with each atomic plane's centre held sideways. The plane waves faded out smoothly about a cutoff of 450 eV, with Gaussian smearing of 0.2 eV, and energies are taken to zero width. It was relaxed on 4×4×1 k-points, and its energy is on 7×7×2. The DFT code's search for lower electronic states ran on each final structure, on the coarser mesh, and included magnetic ones. PBEsol and RPBE repeated the main sites as single points on r²SCAN's structures, at 360 and 360 eV. The structures were scaled by 0.995 for PBEsol and 1.014 for RPBE, which brings the pure host to that functional's own volume. There is no spin–orbit coupling, and no vibration or temperature. Neighbours are listed out to 3.28 Å, or to 1.22 times the nearest one's distance if that is more.", "known_errors": "These segregation energies haven't been checked against measurements. Wider or longer cells, or denser k-meshes, moved the energies of ten substitutional solutes in nonmagnetic elemental metals by 0.005 eV (5%) on average, and at most by 0.02. Larger cells weren't tried in compounds. A search with three times the starts and no symmetry changed one of 13 cases drawn at random, none of them an interstitial, by over 0.01 eV. That was Ni in TiN, by 0.06, which can leave its site in several directions. A metal's expansion is an estimate, corrected by the finer mesh's stress and a guessed stiffness, and can differ by 0.05 Å from its relaxed structure's.", "segregation_energy_on_the_site_nearest_the_fault's_middle_eV": {"r2SCAN": -0.104, "PBEsol": -0.129, "RPBE": -0.11}, "agreement": "The methods agree on the sign. They span 0.025, or 22% of their mean size.", "sites": [{"height_ang": -1.14, "segregation_energy_eV": {"r2SCAN": -0.104, "PBEsol": -0.129, "RPBE": -0.11}, "r2SCAN": {"without_the_guest": {"neighbours_ang": "2 Rh at 2.649, 3 Rh at 2.680, 6 Rh at 2.688, 1 Rh at 3.193", "bader_charge_e": -0.01}, "neighbours_ang": "2 Rh at 2.622, 2 Rh at 2.656, 2 Rh at 2.675, 2 Rh at 2.679, 2 Rh at 2.689, 1 Rh at 2.712, 1 Rh at 3.155, 1 Rh at 3.275", "move_off_the_site_ang": 0.03, "bader_charge_e": 0.85, "segregation_on_the_coarser_mesh_eV": -0.107}}, {"height_ang": -3.32, "segregation_energy_eV": {"r2SCAN": -0.06, "PBEsol": -0.043, "RPBE": -0.044}, "r2SCAN": {"without_the_guest": {"neighbours_ang": "3 Rh at 2.680, 9 Rh at 2.687", "bader_charge_e": 0.01}, "neighbours_ang": "4 Rh at 2.659, 3 Rh at 2.667, 4 Rh at 2.674, 1 Rh at 2.678", "move_off_the_site_ang": 0.01, "bader_charge_e": 0.85, "segregation_on_the_coarser_mesh_eV": -0.073}}, {"height_ang": -5.52, "segregation_energy_eV": {"r2SCAN": 0.032}, "r2SCAN": {"without_the_guest": {"neighbours_ang": "12 Rh at 2.687", "bader_charge_e": 0.0}, "neighbours_ang": "2 Rh at 2.663, 4 Rh at 2.671, 4 Rh at 2.676, 2 Rh at 2.681", "move_off_the_site_ang": 0.01, "bader_charge_e": 0.85, "segregation_on_the_coarser_mesh_eV": 0.03}}, {"height_ang": -7.71, "segregation_energy_eV": {"r2SCAN": 0.013}, "r2SCAN": {"without_the_guest": {"neighbours_ang": "12 Rh at 2.688", "bader_charge_e": 0.0}, "neighbours_ang": "4 Rh at 2.669, 2 Rh at 2.673, 6 Rh at 2.680", "move_off_the_site_ang": 0.0, "bader_charge_e": 0.85, "segregation_on_the_coarser_mesh_eV": 0.013}}, {"height_ang": -9.91, "role": "the reference", "stands_at_eV": 0.0, "r2SCAN": {"without_the_guest": {"neighbours_ang": "12 Rh at 2.688", "bader_charge_e": 0.0}, "neighbours_ang": "6 Rh at 2.670, 6 Rh at 2.679", "move_off_the_site_ang": 0.0, "bader_charge_e": 0.85}}], "change_in_the_fault's_energy_for_each_percent_of_those_sites_mJ_per_m2": {"about": "It's an estimate for dilute guests spread at random, with no segregation. One part sums the energies on the 6 atomic planes of Rh nearest the fault, and is uncertain by about 2.0, from the reference alone. The other is from the fault's own stress, as each per cent changes the lattice by −0.047%, taken as alike along all axes.", "r2SCAN": -6.7, "its_parts": {"from_the_sites": -6.8, "from_the_lattice": 0.1}}, "relaxation_volume_at_the_reference_from_the_cell's_pressure_r2SCAN_ang3": -1.9, "clean_fault_r2SCAN": {"energy_mJ_per_m2": 496, "expansion_along_the_normal_ang": 0.06, "volume_for_each_site_ang3": 13.77}, "perfect_crystal_r2SCAN": {"space_group": "Fm-3m (225)", "unstrained_cell_to_which_the_indices_refer": {"a_ang": 3.801, "b_ang": 3.801, "c_ang": 3.801, "alpha": 90.0, "beta": 90.0, "gamma": 90.0}, "bulk_modulus_at_fixed_shape_and_sites_GPa": 281}, "structures_r2SCAN": {"about": "The atoms are those nearest the guest, in Å from it, with z along the fault's normal.", "cell_ang": [[8.063, -4.655, 0.0], [0.0, 9.311, 0.0], [-0.591, 1.21, 22.007]], "at_a_height_of_-1.14_ang": ["Li 0.000 0.000 0.000", "Rh -0.603 1.210 2.246", "Rh 0.746 -1.129 2.248", "Rh 1.316 2.307 -0.022", "Rh 2.656 -0.014 -0.021", "Rh 1.319 -0.780 -2.191", "Rh -0.017 1.533 -2.192", "Rh -2.679 -0.004 -0.036", "Rh -1.343 -2.319 -0.034", "Rh -1.369 2.314 -0.034", "Rh 1.320 -2.344 -0.032", "Rh -1.352 -0.780 -2.218", "Rh -1.935 -1.117 2.226", "Rh 2.068 1.194 2.241", "Rh 2.660 1.535 -2.194", "Rh -0.012 -3.100 -2.199", "Rh -2.691 1.539 -2.199", "Rh -0.606 -3.451 2.243", "Rh -3.292 1.202 2.243", "Rh 0.738 3.526 2.246", "Rh 3.422 -1.124 2.247", "Rh -0.605 -0.349 4.415", "Rh -1.949 3.525 2.248", "Rh 2.080 -3.453 2.248", "Rh 4.019 2.320 -0.018", "Rh -0.017 4.644 -0.029", "Rh 4.013 -2.337 -0.027", "Rh 4.014 -0.785 -2.203", "Rh 1.329 0.766 -4.396", "Rh -1.354 3.871 -2.207"], "at_the_reference": ["Li 0.000 0.000 0.000", "Rh -1.335 -2.309 -0.001", "Rh 1.336 -2.310 0.001", "Rh -2.670 0.002 -0.001", "Rh 1.335 2.313 -0.001", "Rh 2.671 0.002 -0.001", "Rh -1.335 2.314 -0.001", "Rh 1.338 -0.769 -2.188", "Rh 0.000 -1.544 2.189", "Rh -1.337 0.774 2.189", "Rh -1.338 -0.771 -2.189", "Rh 0.001 1.547 -2.189", "Rh 1.339 0.775 2.189", "Rh -2.676 -1.543 2.182", "Rh 0.001 -3.089 -2.182", "Rh 2.676 -1.544 2.182", "Rh -2.675 1.547 -2.182", "Rh 2.677 1.547 -2.182", "Rh 0.000 3.092 2.182", "Rh -2.689 -3.098 -2.191", "Rh 2.690 -3.099 -2.190", "Rh 1.342 0.776 -4.387", "Rh 4.030 -0.778 -2.190", "Rh -1.341 -0.773 4.387", "Rh 0.000 -1.548 -4.387", "Rh 1.341 -3.879 2.190", "Rh 1.343 -0.774 4.387", "Rh -4.030 0.781 2.189", "Rh 0.000 1.551 4.387", "Rh 2.689 3.102 2.191"]}, "run_times": ["r²SCAN relaxation of the perfect crystal, in the DFT code (1 atoms): 13 s on 8 vCPUs (AMD EPYC).", "r²SCAN single points of the perfect crystal, in the DFT code (10 atoms): 175 s on 8 vCPUs (AMD EPYC).", "r²SCAN relaxations and single points along a slip, in the DFT code, 2 runs (10 atoms): 179 to 1,861 s each on 16 vCPUs (AMD EPYC).", "a search of a guest's sites and forms on the learned potential PET-MAD (120 atoms): 34 s on 16 vCPUs (AMD EPYC).", "r²SCAN runs of the wide cell without a guest, in the DFT code, 2 runs (120 atoms): 540 to 1,125 s each on 16 vCPUs (AMD EPYC, Intel Xeon).", "r²SCAN relaxation and single point of a guest at one site, in the DFT code, 5 runs (120 atoms): 1,398 to 4,814 s each on 16 vCPUs (AMD EPYC, Intel Xeon).", "PBEsol search for the perfect crystal's volume, in the DFT code (1 atoms): 7 s on 8 vCPUs (AMD EPYC).", "PBEsol single points on r²SCAN's structures, in the DFT code, 3 runs (120 atoms): 944 to 2,592 s each on 16 vCPUs (Intel Xeon, Intel Xeon Platinum 8375C).", "RPBE search for the perfect crystal's volume, in the DFT code (1 atoms): 8 s on 8 vCPUs (AMD EPYC).", "RPBE single points on r²SCAN's structures, in the DFT code, 3 runs (120 atoms): 848 to 2,650 s each on 16 vCPUs (Intel Xeon)."]}